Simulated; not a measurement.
{"formula": "Na2GdIO6", "space_group": "P2_1/c", "property": "magnetic ground state among collinear orders", "method": {"name": "r²SCAN", "program": "dft", "known_error": "On compounds whose moments are Gd's in our tests, it told rightly whether a magnet has a net moment or is an antiferromagnet in 74 of 88, and gave a net moment to 14 of the 68 antiferromagnets. Its competing phases and elements may have used any of our builds. Put on one zero, their energies agreed within 0.13 meV per atom in nine of ten, but about one magnetic run in fifty ended in another state."}, "notes": ["The moments are spins alone, and a site's is that within a sphere whose radius is about 0.4 of its atom's shortest bond.", "The values with spin–orbit coupling rest on a further run, with no atom moved and the spins started along c. All the others leave it out.", "The gap in r²SCAN is typically 20 to 30% too narrow, by our tests."], "caution": "Some of these results are doubtful; see the notes after them.", "values": {"magnetic_order": "antiferromagnetic", "kind_of_order_is_decided_in_this_method": false, "net_moment_μB_per_formula_unit": 0.0, "site_moments_μB": {"Gd": [6.84, -6.84]}, "with_spin_orbit": {"sizes_of_spin_moments_μB": {"Gd": 6.81}}, "without_it_on_the_same_k_points": {"sizes_of_spin_moments_μB": {"Gd": 6.84}}, "list_of_orders": [{"order": "spins opposed in all of the Gd–Gd pairs at 5.60 Å, half at 5.67 Å and all at 5.73 Å", "energy_meV_per_magnetic_atom": -0.2}, {"order": "spins opposed in none of the Gd–Gd pairs at 5.60 Å, half at 5.67 Å and all at 5.73 Å", "energy_meV_per_magnetic_atom": -0.2}, {"order": "the ground state's order (spins opposed in none of the Gd–Gd pairs at 5.60 Å, all at 5.67 Å and none at 5.73 Å)", "energy_meV_per_magnetic_atom": -0.2}, {"order": "spins opposed in all of the Gd–Gd pairs at 5.60 Å, half at 5.67 Å and none at 5.73 Å", "energy_meV_per_magnetic_atom": -0.1}, {"order": "parallel spins", "energy_meV_per_magnetic_atom": 0}]}, "structure": {"cell": {"a": 5.602, "b": 5.728, "c": 9.764, "beta": 124.84}, "sites": [["Na", "4e", 0.2578, 0.0396, 0.7486], ["Gd", "2a", 0, 0, 0], ["I", "2d", 0.5, 0, 0.5], ["O", "4e", 0.1829, 0.0329, 0.276], ["O", "4e", 0.2731, 0.6818, 0.0446], ["O", "4e", 0.3787, 0.2295, 0.0532]], "relaxed_in": "r²SCAN", "starting_structure": "a guess, made by putting other elements into another crystal's structure, and relaxing or resizing it with learned potentials"}, "ground_state": {"method": "r²SCAN", "program": "dft", "energy_above_hull_meV_per_atom": 0}, "notes_on_the_results": {"notes": ["By their coarse meshes of k-points, the list's energies can be several meV off.", "The lowest orders that were compared lie within 1 meV per magnetic atom of each other, so in this method the crystal would order only below about 10 K, if at all, unless other pairs of spins couple more strongly.", "The magnetic order is undecided, since the lowest states are too close to rank with confidence. One of them has a net moment of 7.0 μB per formula unit, and the values are for another. Spins are parallel out to 5.60 Å, and opposed in all of the Gd–Gd pairs at 5.67 Å and in none at 5.73 Å. The spins form alternating (001) layers, 4.0 Å apart.", "This is the lowest state found from eight collinear starts. The list's distances and energies, per Gd, are from rougher runs with fewer k-points, on the structure relaxed from parallel spins. With the full k-points, and relaxed only where that promised a gain, this state lies 0.2 meV per Gd below parallel spins. Relaxing this order promised next to no gain, so its structure is the one to which the parallel start relaxed. The gap depends on the order: in r²SCAN and on the same k-points, another state, with a net moment of 7.0 μB per formula unit, has a gap that is 0.16 eV narrower. The list leaves out further states, from −0.1 up."]}}